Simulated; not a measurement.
{"what": "One Ar atom of 50 eV hits bare Ge(100), with buckled dimers (p(2×2)), along the normal, as an ion from a plasma would", "aimed_at": "point 2 of an evenly scattered sequence", "series": "Other records change one of the energy, the projectile, the angle, the aim and the surface.", "method": "Born–Oppenheimer dynamics on r²SCAN forces from plane-wave PAW DFT in VASP, at a cutoff of 400 eV, with the PAW files Ge_d, H_GW and Ar_GW, the Γ point, Gaussian smearing of 0.08 eV and no dipole correction. Our script moved the atoms by velocity Verlet, with a varying time step. The slab was relaxed in r²SCAN, to forces of 0.02 eV/Å, and starts at rest, with no thermal or zero-point motion. The Ar arrives as a neutral atom with 50 eV far from the surface, and stands for an ion that has been neutralised on its way in. The atoms at the slab's back are on weak springs, with friction and a mass of at least 16 daltons, so that they take up the shock as a deep solid would. Atoms over 6.4 Å to the side of the first contact have a weaker friction, which takes up what would have spread sideways, unless the projectile has touched them or they're off their sites. Spin-polarised states are tried as atoms come loose. They're also tried every 70 steps while a bond is broken. From 602 fs on, up to 32 more trials come every four steps while a recoil of B, C, N, O, S, Se, Mo or W that has been torn from its bonds has no moment, or has come back with a high spin (when a lower one is tried), and up to 20 of them every ten steps while a bond is broken and there's no spin. A torn recoil counts as loose. If a trial's state is lower, and the atom or group that gains the moment is loose, that gets the difference back as motion, having been pulled back by too high a state. Otherwise the difference is lost. Whatever comes clear of the slab is taken out of the cell, and its energy is corrected for the rest of its way by calculating it and the slab apart. The run ends 60 fs after the last atom had 1 eV or was on its way out, or at a limit of time or steps. It goes on for up to 510 fs after the hardest collision while a halogen, or a projectile heavier than He, is driven in and most of the energy is potential, since it may then rebound. If a bond has changed, an atom other than H is over 2 Å from its place, or the slab has gained or lost an atom, it's then relaxed with its back held, which is a sudden quench.", "surface": "The slab was cut from the bulk crystal, with 7 atomic layers and an H-capped back. The lowest 2 layers and their H are held. The p(2×2) buckling stands in for the real face's closely related c(4×2). For this impact it was repeated sideways, to 2 times the area. The cell is Ge₁₁₂H₃₂, over 256 Å², and 9.7 Å thick. Here only 64 atoms count as its back, and the rest are free.", "known_errors": "This is one trajectory, and no yield or mean. The first collision changes smoothly with the aim and the energy, but what leaves and what damage stays can change wholly with a shift of a few tenths of an Å, as a real surface's vibrations would bring. The surface is undamaged, where one under a plasma is soon disordered. The electrons stay in their ground state, so an ion's neutralisation energy and any heating of the electrons are left out. Along the part of its path that lies no more than 1 Å outside the slab, Lindhard and Scharff's formula puts the projectile's loss to them at 4.2 eV (8% of its energy), which is only a rough guide for so slow an atom. The usual cells' sizes and frictions were tested with the learned potential NEP89 and a ZBL repulsion, on 780 impacts of Ar at 25 to 75 eV on 13 surfaces, against cells of about 800 to 1,500 atoms, which for the amorphous ones were wider but no deeper. The projectile's fate was the same in 97%, and the energy that it kept differed by a mean 0.4% of the impact's. Where either cell lost an atom off its top, both lost as many in about 70%. The counts of broken bonds differed by 28% of their mean. This sort of impact hasn't been checked against measurements.", "depths": "Depths count down from the host's top, which is the highest atom of its own elements in the slab at rest, outside any loose molecule, and are negative above that. Bonds are judged by distance.", "first_atoms_near_the_line_of_flight_in_r²SCAN": [{"atom": "Ge", "depth_Å": 2.95, "off_the_line_by_Å": 0.78, "bonded_to": "4 Ge", "its_shortest_bond_Å": 2.48}, {"atom": "Ge", "depth_Å": 4.41, "off_the_line_by_Å": 1.28, "bonded_to": "4 Ge", "its_shortest_bond_Å": 2.47}, {"atom": "Ge", "depth_Å": 7.32, "off_the_line_by_Å": 1.89, "bonded_to": "4 Ge", "its_shortest_bond_Å": 2.44}, {"atom": "Ge", "depth_Å": 8.74, "off_the_line_by_Å": 0.78, "bonded_to": "2 Ge and 2 H", "its_shortest_bond_Å": 1.52, "Bader_charge_e": 0.56}], "outcome_in_r²SCAN": "The Ar is reflected, and keeps 0.85 eV (1.7% of its energy). Nothing else leaves within 692 fs. Once relaxed, atoms of the slab that have moved by over 1 Å: 17 Ge (the deepest began 4.4 Å beneath the host's top), of which 2 took a like atom's place. The furthest move is 4.93 Å. Bonds between its remaining atoms that are broken: 18 Ge–Ge. New ones: 24 Ge–Ge (2.48 to 2.80 Å).", "the_trajectory_in_r²SCAN": {"fs": 692, "steps": 267, "the_projectile's_greatest_depth_Å": 4.37, "its_closest_approaches_Å": {"Ge": 1.44}, "falls_to_a_lower_electronic_state": ["0.05 eV at 104 fs", "0.05 eV at 605 fs"], "what_came_clear": [{"what": "Ar", "through": "the top", "clear_after_fs": 608, "kinetic_energy_far_away_eV": 0.85, "degrees_from_the_normal": 7, "turned_by_degrees": 173, "cost_of_the_rest_of_its_way_when_taken_out_eV": 0.03}], "greatest_kinetic_energy_of_one_of_the_slab's_atoms_eV": {"Ge": {"in_the_trajectory": 16.2, "from_a_head-on_collision_of_two_free_atoms": 45.79}}, "where_the_energy_is_at_the_end_eV": {"the_motion_of_all_that_left": 0.85, "the_motion_of_all_that_stayed": 8.94, "potential_energy": 19.49, "taken_up_by_friction": 20.7, "lost_in_changes_of_electronic_state": 0.14, "lost_by_the_total's_error": -0.13}, "some_steps": {"columns": ["fs", "the projectile's depth, Å", "its kinetic energy, eV", "its nearest atom, Å", "the slab's kinetic energy, eV", "the potential energy, eV"], "rows": [[0.8, -2.27, 50.03, "Ge 3.88", 0.0, -0.03], [5.0, -1.62, 50.01, "Ge 3.54", 0.0, -0.01], [9.2, -0.97, 49.87, "Ge 3.28", 0.0, 0.15], [13.4, -0.32, 49.29, "Ge 2.80", 0.0, 0.73], [17.6, 0.33, 47.51, "Ge 2.40", 0.01, 2.51], [22.0, 0.98, 43.06, "Ge 2.13", 0.1, 6.86], [26.7, 1.62, 32.59, "Ge 1.60", 0.96, 16.44], [30.0, 1.98, 20.41, "Ge 1.44", 5.74, 24.04], [89.8, 2.51, 3.08, "Ge 2.28", 28.3, 18.61], [218.1, 4.3, 0.56, "Ge 2.60", 9.57, 31.04], [419.1, 1.14, 0.84, "Ge 3.33", 8.58, 24.57], [608.1, -2.18, 0.88, "Ge 4.29", 8.98, 20.79], [650.1, null, null, null, 7.9, 21.28], [692.1, null, null, null, 8.95, 19.49]]}}, "the_hardest_collision": {"about": "The step with the greatest force on the projectile, before anything had left. Its potential energy counts from the slab at rest and the projectile far away, and is a single point in each method on r²SCAN's structures. ", "fs": 30.0, "depth_Å": 1.98, "nearest_atom": "Ge", "distance_Å": 1.44, "r²SCAN_force_eV_per_Å": 70.9, "the_projectile's_kinetic_energy_eV": 20.41, "potential_energy_eV": {"r²SCAN": 24.03, "r²SCAN+rVV10": 23.8, "PBEsol": 22.77, "RPBE": 24.52}, "the_methods'_spread": "1.75 eV, which is 4% of the impact's energy"}, "afterwards": {"about": "The slab was relaxed in r²SCAN to forces of 0.06 eV/Å, which can leave a few tenths of an eV of strain. The lasting energy is that of this slab, and of each atom or group that was taken out, relaxed and at rest, over the untouched slab's and the free projectile's. The other methods' are single points on r²SCAN's structures. One k-point couples the damage to its periodic images, so each method's value includes +2.07 eV, by which a shifted 2×2 mesh changes r²SCAN's on the same structures.", "lasting_energy_eV (negative is downhill)": {"r²SCAN": 12.22, "r²SCAN+rVV10": 12.54, "PBEsol": 10.48, "RPBE": 8.89}, "methods_on_its_sign": "they agree", "starting_places_with_no_like_atom_within_1_Å": "15 Ge", "the_furthest_moves_of_over_1_Å": ["Ge from -2.14 -1.73 -4.41 to -5.61 -5.22 -4.60", "Ge from 2.13 2.49 -2.95 to 2.64 5.79 -0.41", "Ge from 5.40 2.05 0.00 to 8.56 1.22 0.68", "Ge from 4.96 5.32 -2.95 to 5.14 5.60 0.06", "Ge from -6.79 -2.72 0.00 to -6.47 -0.25 0.55", "Ge from 7.10 0.36 -0.83 to 8.94 -1.11 -0.11", "Ge from 0.69 -1.91 -1.61 to 2.27 -3.41 -0.93", "Ge from 2.82 -1.03 -0.83 to 4.33 -2.36 0.07", "Ge from -4.92 -4.61 -4.41 to -5.12 -4.56 -2.26", "Ge from 4.53 -2.72 0.00 to 6.18 -3.97 0.47"]}, "starting_structure": {"about": "36 atoms at and beneath the first contact, relaxed in r²SCAN. All places are in Cartesian Å, with x and y from the aim, and z from the host's top. The line of flight crosses x = y = 0 at z = 2.00.", "cell": [[11.313, 11.313, 0.0], [-11.313, 11.313, 0.0], [0.0, 0.0, 23.7]], "r²SCAN_gap_on_these_k-points_eV": 0.29, "atoms": ["Ge 5.40 2.05 0.00", "Ge -1.13 2.94 -0.01", "Ge -0.26 -3.61 0.00", "Ge 4.53 -2.72 0.00", "Ge 2.82 -1.03 -0.83", "Ge -4.21 0.36 -0.83", "Ge -2.83 4.62 -0.84", "Ge 1.44 -5.29 -0.83", "Ge 0.69 -1.91 -1.61", "Ge -2.08 1.23 -1.61", "Ge 3.70 1.10 -1.61", "Ge 0.57 3.88 -1.62", "Ge -1.96 -4.55 -1.61", "Ge -5.09 -1.77 -1.62", "Ge 3.58 -4.42 -1.61", "Ge -0.70 -0.34 -2.95", "Ge -3.53 -3.17 -2.95", "Ge 2.13 2.49 -2.95", "Ge 2.12 -3.17 -3.21", "Ge -3.53 2.48 -3.21", "Ge 4.95 -0.34 -3.21", "Ge -0.70 5.32 -3.21", "Ge -0.70 -6.00 -3.21", "Ge 0.74 1.05 -4.41", "Ge -2.14 -1.73 -4.41", "Ge 3.52 3.93 -4.41", "Ge 3.57 -1.78 -4.59", "Ge -2.09 3.87 -4.59", "Ge 0.69 -4.56 -4.60", "Ge -4.97 1.10 -4.60", "Ge 2.12 -0.33 -5.92", "Ge -0.66 2.44 -5.92", "Ge -0.74 -3.12 -5.92", "Ge -3.52 -0.35 -5.92", "Ge 0.72 -1.75 -7.32", "Ge -2.11 1.07 -7.32"]}, "run_times": ["r²SCAN relaxation in VASP (144 atoms): 1,905 s on 32 vCPUs (AMD EPYC).", "single points of a free atom or molecule in VASP, in several spin states (r²SCAN) (1 atoms): 32 s on 16 vCPUs (AMD EPYC).", "a leg of a r²SCAN trajectory in VASP, 13 runs (145 atoms): 5,517 to 8,738 s each on 32 vCPUs (AMD EPYC, Intel Xeon).", "single points in VASP (r²SCAN, r²SCAN+rVV10, PBEsol, RPBE), 3 runs (144 to 145 atoms): 796 to 866 s each on 32 vCPUs (AMD EPYC).", "single points of a free atom or molecule in VASP, in several spin states (r²SCAN, r²SCAN+rVV10, PBEsol, RPBE) (1 atoms): 54 s on 16 vCPUs (AMD EPYC).", "r²SCAN relaxation in VASP, after an impact (144 atoms): 6,306 s on 32 vCPUs (AMD EPYC).", "single point in VASP (r²SCAN), 2 runs (144 atoms): 1,390 to 1,929 s each on 32 vCPUs (AMD EPYC, Intel Xeon).", "r²SCAN single point in VASP, with Bader's charges by critic2 (144 atoms): 374 s on 32 vCPUs (Intel Xeon)."]}